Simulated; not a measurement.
{"formula": "Ca6RhAg2", "space_group": "P-62m", "property": "orbital make-up of the electronic states", "method": {"name": "r²SCAN, with Löwdin's projections of the states", "program": "our DFT code", "known_error": "In our tests on 61 crystals, our DFT code and VASP agreed within 0.05 eV on a centre and 1 point on a share nine times in ten, but another choice of orbitals often changes a share by 10 to 60% of itself, and typically moves a centre by 0.1 eV, or by 0.3 for an early metal's d and 0.7 for a metal's p."}, "notes": ["Our DFT code projects the states on free atoms' orbitals, made orthogonal by Löwdin's method, and our own script averages over energy, so counts and shares are approximate.", "A shell's centre is the mean energy of the middle 80% of its filled states, over all its element's atoms, and its marks are the means around their 10% and 90% points. Its count includes its share of the bonds, so a formally empty shell has one too.", "Energies are from the Fermi level, and states are counted down to −12 eV. A shell may have gaps between its marks, so its centre is a mean and needn't be a level. Weight in a distant band can pull a mark far out, and the centre too.", "Densities of states are of both spins, and are converged to about 5%, except beside narrow peaks and in dips. Those at the Fermi level are averaged over about 0.1 eV, so beside a steep edge they take in its tail.", "The empty d shell of Ca is projected on for the shares, and not for the counts.", "The d shell of Ca is wide enough to take in part of the neighbours' states, so its weight at the Fermi level can be too high."], "caution": "Some of these results are doubtful; see the notes after them.", "structure": {"cell": {"a": 8.253, "c": 4.335}, "sites": [["Ca", "3f", 0.4025, 0, 0], ["Ca", "3g", 0.7576, 0, 0.5], ["Rh", "1a", 0, 0, 0], ["Ag", "2d", "1/3", "2/3", 0.5]], "relaxed_in": "r²SCAN", "starting_structure": "a guess, made by putting other elements into another crystal's structure, and relaxing or resizing it with learned potentials"}, "values": {"filled_shells": {"Rh 4d": {"electrons_per_atom": 9.1, "centre_eV": -1.89, "lower_mark_eV": -2.2, "upper_mark_eV": -1.5}, "Ag 4d": {"electrons_per_atom": 9.9, "centre_eV": -5.0, "lower_mark_eV": -5.1, "upper_mark_eV": -4.9}}, "states_at_the_fermi_level_per_eV_per_atom": 0.45, "mean_states_per_eV_per_atom_in_ranges_from_the_fermi_level": {"−1.5 to 0 eV": 0.48, "−0.3 to 0 eV": 0.46, "0 to 0.3 eV": 0.51, "0 to 1.5 eV": 0.86}, "shares_at_the_fermi_level_percent": {"Ca 3d": 48, "Rh 4d": 5, "Ag 4d": 1, "the rest": 47}, "states_at_the_fermi_level_per_eV_per_atom_of_its_element": {"Ca 3d": 0.32, "Rh 4d": 0.2, "Ag 4d": 0.018}}, "ground_state": {"method": "r²SCAN", "program": "our DFT code", "energy_above_hull_meV_per_atom": 0, "magnetic_order": "none"}, "notes_on_the_results": {"notes": ["Within 1.5 eV of the Fermi level the density of states, per eV and atom and averaged over about 0.1 eV, is highest (1.40) at the upper end of that range. Within 1.5 eV of the Fermi level it is lowest (0.35) at the lower end of that range.", "The rest of the states lies in shells that aren't named, such as most elements' outer s, or in no orbital, as between the atoms. At the Fermi level it is so large that the named shells are a poor description. Most metals' empty p shells aren't projected on, so their neighbours' counts and shares take in part of that weight."]}, "run_times": {"this_property": ["Our DFT code, r²SCAN single point with density of states, 2 runs (9 atoms, 200 k-points, 1,215-point k-mesh for the density of states): 23 to 25 s each on 16 vCPUs (AMD EPYC).", "Of these, the runs added for the analysis of the shells (methods run: r²SCAN) used 6.1 vCPU-minutes.", "Of these, the runs added for the analysis of the Fermi level (methods run: r²SCAN) used 6.7 vCPU-minutes.", "A calculation may also rest on runs that weren't added for it."]}}